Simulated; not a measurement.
{"property": "how strain changes a point defect's energies", "host": "monoclinic HfO2", "formula": "HfO2", "defect": "F on a site of O paired with Sr on a site of Hf", "symbol": "F_O–Sr_Hf", "method": "Plane-wave PAW DFT, in a supercell of 144 sites with one k-point away from Γ, Gaussian smearing of 0.01 eV and no symmetry, at 0 K and without vibrations, dispersion or spin–orbit coupling. Each charge starts from its own lowest site, structure and spin, which a search of many sites, rebonded shapes and random moves had found in r²SCAN and HSE06, without strain and with an older build. HSE06 relaxed the atoms to 0.005 eV/Å without strain, and to 0.01 at each strain of the series. DD-r²SCAN and r²SCAN each moved the atoms again, without strain. Each method has its own lattice and elastic constants, and its cutoff's middle is 510 eV in HSE06, 570 eV in DD-r²SCAN and 570 eV in r²SCAN. DD-r²SCAN is a dielectric-dependent global hybrid on r²SCAN, whose 22.0% of exact exchange is the inverse of r²SCAN's optical permittivity. Each relaxed cell was searched for lower electronic states. A strained one starts from the unstrained structure and magnetic order, so another form may come lower under strain. Dipoles come from the stress less the perfect supercell's, averaged over the defect's own symmetry. Charged formation energies have Kumagai and Oba's correction, with r²SCAN's static permittivity and its slope in the strain. Their dipoles take the band edge's own slope, in place of the program's estimated offset.", "known_error": "Against measurements, and as a share of their mean size, HSE06 missed the volumes of 12 dopants in Si, Ge, GaAs and diamond by 20% on average, the pressure shifts of 16 levels in Si, Ge, GaAs and InP by 19%, and the traceless dipoles of 6 defects in Si and diamond by 26%, with every clear sign right. Most of those levels' shifts are largely the band's own. No other host was checked, and so no oxide or nitride.", "definitions": "Strain and stress are positive in tension. The conventional cell's a lies along x and its b in the plane of x and y, and tensors are listed as xx, yy, zz, yz, xz and xy. The elastic dipole is minus the formation energy's slope in the strain, with the atoms' chemical potentials fixed. The relaxation volume is that energy's slope in the pressure, where 1 Å³ is 6.24 meV/GPa. It's the crystal's change of volume at a fixed number of sites. An atom's listed neighbours are only its nearest, and may leave out bonds that are over about a tenth longer. A charged defect's values depend on where its electrons go, and have the Fermi level tied to the valence band's top unless they name the conduction band. Where a strain splits either edge, dipoles and slopes take its mean, while the series takes the highest valence state and the lowest conduction one. Under biaxial strain the crystal is a film on the named plane with a free face, and under uniaxial stress a bar along the named direction with free sides, both by linear elasticity. The values hold only for the printed form and its copies under the host's symmetry. Any form on an unlike site or along an unlike bond wasn't strained, though it can lie close in energy and have slopes of the other sign.", "notes": ["By the search it can also take the charge +1 and +2, at which it wasn't strained."], "host_crystal": {"space_group": "P2_1/c", "a_b_c_Å": {"HSE06": [5.127, 5.174, 5.302], "DD-r²SCAN": [5.102, 5.164, 5.274], "r²SCAN": [5.113, 5.182, 5.295]}, "β_in_HSE06_degrees": 99.6, "volume_per_atom_Å3": {"HSE06": 11.56, "DD-r²SCAN": 11.42, "r²SCAN": 11.53}, "bulk_modulus_GPa": {"HSE06": 209, "DD-r²SCAN": 202, "r²SCAN": 195}, "elastic_constants_in_HSE06_GPa": {"C11": 358, "C12": 180, "C13": 107, "C15": 45, "C22": 421, "C23": 174, "C25": -9, "C33": 305, "C35": 2, "C44": 97, "C46": -11, "C55": 101, "C66": 141}, "band_gap_eV": {"HSE06": 5.72, "DD-r²SCAN": 6.59, "r²SCAN": 4.59}, "gap_under_pressure_meV_per_GPa": {"HSE06": 0.4, "DD-r²SCAN": 7.8, "r²SCAN": 5.4}, "dipole_to_add_per_unit_charge_for_the_conduction_band_in_HSE06_eV": [0.9, 1.7, -2.1, 0.0, -2.7, 0.0]}, "states": [{"charge": -1, "net_spin_μB": 0, "structure_in_HSE06": {"point_group_within_0.1_Å": "1", "in_words": "One Sr has 6 O at 2.26 to 2.44 Å and 1 F at 2.30 Å, and lies on a site of Hf, which in the perfect crystal has 7 neighbours at a mean 2.15 Å. One F has 2 Hf at 2.07 to 2.20 Å, 1 Sr at 2.30 Å and 1 O at 2.43 Å, and lies 0.18 Å from a site of O, which in the perfect crystal has 3 neighbours at a mean 2.08 Å.", "nearest_atoms_Å": ["Sr -0.63 -0.90 0.35", "F 0.64 0.88 -0.37", "Hf 2.42 1.89 -0.06", "Hf -0.21 1.43 -2.33", "O 1.38 -1.88 0.71", "O -1.41 -2.41 -1.21", "O -1.87 -2.47 1.64", "O 0.21 -0.06 2.43", "O -2.33 0.43 1.47", "O -1.77 0.36 -1.41", "O 1.57 2.48 -1.95"]}, "Bader_charges_and_volumes_in_HSE06": "Sr +1.60 e and 14.0 Å³; F -0.81 e and 11.6 Å³; the perfect host's Hf +2.77 e and 9.8 Å³; the perfect host's O -1.39 e and 12.5 Å³", "elastic_dipole_eV": {"HSE06": [21.9, 17.0, 13.9, -0.6, 2.7, 3.4], "DD-r²SCAN": [22.5, 17.4, 14.4, -0.5, 2.9, 3.4], "r²SCAN": [21.8, 16.9, 13.9, -0.5, 2.9, 3.3]}, "relaxation_volume_Å3": {"HSE06": 13.1, "DD-r²SCAN": 13.7, "r²SCAN": 13.7}, "relaxation_volume_with_the_Fermi_level_at_the_conduction_band_Å3": {"HSE06": 13.0, "DD-r²SCAN": 12.4, "r²SCAN": 12.9}, "slopes_of_the_formation_energy": {"meV_per_%_of_biaxial_strain": {"(0 0 1)": {"HSE06": -252, "DD-r²SCAN": -253, "r²SCAN": -245}}, "meV_per_%_of_strain_under_uniaxial_stress": {"[1 0 0]": {"HSE06": -123, "DD-r²SCAN": -130, "r²SCAN": -124}}}}], "agreement_of_the_methods": "Each of the defect's volumes and slopes has 3 methods. Of the 4 that aren't close to zero, they agree on every sign, and their range is a median 5% of the largest size.", "series_in_HSE06": {"hydrostatic_pressure": {"volume_change_%": [-1.5, 0.0, 1.5], "pressure_GPa": [3.05, 0.0, -3.16], "band_gap_eV": [5.732, 5.718, 5.723], "charge_-1": {"change_in_formation_energy_meV": [257, 0, -258], "mean_distance_from_Sr_to_its_6_nearest_O_Å": [2.359, 2.371, 2.385], "mean_distance_from_F_to_its_2_nearest_Hf_Å": [2.133, 2.137, 2.143]}}, "biaxial_strain_on_(0 0 1)": {"strain_%": [-2.0, -1.0, 0.0, 1.0, 2.0], "stress_GPa": [-8.91, -4.41, 0.0, 4.24, 8.28], "volume_change_per_unit_strain": 1.08, "band_gap_eV": [5.882, 5.782, 5.718, 5.67, 5.63], "rise_of_the_valence_top_beyond_its_mean_slope_meV": [-37, -8, 0, -7, -28], "charge_-1": {"change_in_formation_energy_meV": [507, 255, 0, -247, -487], "mean_distance_from_Sr_to_its_6_nearest_O_Å": [2.354, 2.361, 2.371, 2.381, 2.391], "mean_distance_from_F_to_its_2_nearest_Hf_Å": [2.124, 2.13, 2.137, 2.142, 2.148]}}, "uniaxial_stress_along_[1 0 0]": {"strain_%": [-1.0, 0.0, 1.0], "stress_GPa": [-2.48, 0.0, 2.59], "volume_change_per_unit_strain": 0.49, "band_gap_eV": [5.737, 5.718, 5.7], "charge_-1": {"change_in_formation_energy_meV": [120, 0, -128], "mean_distance_from_Sr_to_its_6_nearest_O_Å": [2.368, 2.371, 2.374], "mean_distance_from_F_to_its_2_nearest_Hf_Å": [2.137, 2.137, 2.137]}}}, "run_times": ["HSE06 relaxation and search for lower states of the perfect supercell, in the DFT code (144 atoms): 42 s on one H200.", "HSE06 relaxation and search for lower states, in the DFT code (144 atoms): 42 s on one H100.", "HSE06 relaxations and searches for lower states under strain of the perfect supercell, in the DFT code, 2 runs (144 atoms): 76 to 92 s each on one H200.", "HSE06 relaxations and searches for lower states under strain of the perfect supercell, in the DFT code (144 atoms): 138 s on one H100.", "HSE06 relaxations and searches for lower states under strain, in the DFT code (144 atoms): 289 s on one H100.", "DD-r²SCAN relaxation and search for lower states of the perfect supercell, in the DFT code (144 atoms): 56 s on one H200.", "DD-r²SCAN relaxation and search for lower states, in the DFT code (144 atoms): 56 s on one H100.", "r²SCAN relaxation and search for lower states of the perfect supercell, in the DFT code (144 atoms): 178 s on 16 vCPUs (AMD EPYC).", "r²SCAN relaxation and search for lower states, in the DFT code (144 atoms): 249 s on 16 vCPUs (Intel Xeon 6975P-C)."]}